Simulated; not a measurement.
{"material": "R-3m CdCN₂(01-12) on Fd-3m Si(100)", "family": "junctions of semiconductors and insulators", "design": {"substrate": "Si", "film": "CdCN2", "fit": 1}, "method": "One abrupt interface between two stoichiometric slabs in vacuum, at 0 K, with the film strained to the substrate. Indices are on the axes of each space group's standard setting. Each crystal was relaxed beforehand in r²SCAN+rVV10 in VASP. The learned potential PET-MAD ranked its faces and endings, and with D3 chose the arrangement, and but for magnetic metals and some other magnets set the film's thinning and inner displacements and each slab's far face, which DFT holds as they are. r²SCAN+rVV10 in our DFT code (PAW, 480 eV, dipole correction) relaxed up to 6 Å on each side of the interface, and the same atoms of each slab alone, for up to three pairs of endings. The values are those of the pair with the highest work of separation less the cost of its two cuts, which is the potential's less what the bare slabs gain in DFT. Band edges are those of the unstrained bulk crystals in HSE06, plus any spin–orbit shift from r²SCAN in VASP, lined up by the atoms' potentials in each slab's middle, and followed to the interface along any field there.", "check_against_measurements": {"summary": "The valence offsets were compared with published measurements on 103 pairs, whatever face was measured, and the conduction offsets on 40, many of them derived from measured gaps. They were 0.91 and 0.93 eV off (root mean square). Half of the valence offsets were within 0.38 eV, but 19 missed by over 1 eV, and the worst by 3.9 eV. Sorted afterwards, those with a face that is said to be made neutral by a partly filled plane, or with a warning of a field, did no better than predicting no change, and those with a gap of over 6 eV were about 1.2 eV off. The work and the dipole are unchecked. About a fifth of the library was added after this comparison: most of its magnets, ordered alloys and semimetals, every crystal of over 24 atoms, and those with Pr, Nd or a noble gas.", "properties": {"valence offset": {"bar": "missed, with a mean error in a change of 0.92 eV, against a bar of 0.35 and 1.76 for predicting no change", "least_change_taken_as_resolved": "0.95 eV"}, "conduction offset": {"bar": "missed, with a mean error in a change of 0.70 eV, against a bar of 0.35 and 1.42 for predicting no change", "least_change_taken_as_resolved": "0.95 eV"}}}, "known_limit": "Our DFT code often warns that a k-mesh, which is shifted off Γ, lacks the crystal's symmetry. For 107 bulk crystals with that warning, the HSE06 gaps were within 0.1 eV of VASP's. Its effect on the slabs is untested.", "warnings": ["Nothing tests how far the two crystals would react in time, or whether this interface could be grown. Other faces, endings or oxygen contents can give very different values."], "substrate": {"formula": "Si", "space_group": "Fd-3m", "lattice_lengths_A": [5.431, 5.431, 5.431], "face": "(100)", "cells_in_the_ending": 1, "outer_planes_before_relaxing": "Si, Si at 1.4 Å, Si at 2.7 Å", "hse06_gap_eV": 1.12, "r2scan_rvv10_gap_without_spin_orbit_coupling_eV": 0.72, "spin_orbit_coupling_included": false, "bare_ionisation_energy_eV": 5.28, "bare_electron_affinity_eV": 4.16}, "film": {"formula": "CdCN2", "space_group": "R-3m", "lattice_lengths_A": [3.533, 3.533, 14.586], "face": "(01-12)", "cells_in_the_ending": 1, "outer_planes_before_relaxing": "N, CdC at 0.5 Å, N at 1.0 Å, N at 2.8 Å", "on_the_relaxed_bare_face": "each element's outermost atom lies at a depth of 0.0 Å for N, 0.2 Å for C and 0.3 Å for Cd", "note": "The lattice lengths are the unstrained crystal's, and the bare levels the strained film's.", "hse06_gap_eV": 3.6, "r2scan_rvv10_gap_without_spin_orbit_coupling_eV": 2.73, "spin_orbit_coupling_included": true, "bare_ionisation_energy_eV": 5.57, "bare_electron_affinity_eV": 1.97}, "fit": "3 cells of CdCN₂(01-12) on 4 of Si(100), with [01-1-1] along [001], in 59.0 Å² and 160 atoms; the film is strained by +3.0% and +2.5% in the plane and −2.9% along its normal", "values": {"valence_offset_eV": -1.73, "conduction_offset_eV": 0.75, "work_of_separation_J_per_m2": 1.42, "shortest_distance_across_A": 1.79, "interface_dipole_eV": -1.44, "alignment": "straddling (type I), with the lower conduction edge in Si and the higher valence edge in Si"}, "standard_errors": {}, "definitions": {"valence_offset_eV": "The film's valence edge less the substrate's.", "conduction_offset_eV": "The film's conduction edge less the substrate's.", "work_of_separation_J_per_m2": "The energy to part the interface into two relaxed slabs, with the film still strained.", "shortest_distance_across_A": "The shortest distance between an atom of the substrate and one of the film.", "interface_dipole_eV": "How far joining raises the film's levels against the substrate's, from where a common vacuum level puts them."}, "search": ["the learned potential PET-MAD, with D3's dispersion, relaxed 32 placings, and has a work of separation of 1.46 J/m² for this one", "Si ends, before relaxing and in one cell of its face, in Si, Si at 1.4 Å, Si at 2.7 Å", "CdCN₂ ends, before relaxing and in one cell of its face, in N, CdC at 0.5 Å, N at 1.0 Å, N at 2.8 Å", "the far face of Si, away from the interface, is capped with hydrogen, which the count of atoms includes"], "other_endings": [], "bonding": "shortest distance across 1.79 Å (N–Si, the film's atom first); contacts within 1.17 times their covalent radii and 0.7 Å of both atoms' shortest: N–Si 3.4 per nm² at 1.79 Å, Cd–Si 3.4 per nm² at 2.54–2.59 Å", "structure": {"cell_A": [[3.84, 3.84, 0.0], [-7.681, 7.681, 0.0], [0.0, 0.0, 56.0]], "symbols": "Si Si Si Si Si Si Si Si Si Si Si Si Si Si Si Si Si H H Si Si Si Si Si Si Si Si Si Si Si Si Si Si Si Si Si H H Si Si Si Si Si Si Si Si Si Si Si Si Si Si Si Si Si H H Si Si Si Si Si Si Si Si Si Si Si Si Si Si Si Si Si H H N Cd C N N Cd C N N Cd C N N Cd C N N Cd C N N Cd C N N Cd C N N Cd C N N Cd C N N Cd C N N Cd C N N Cd C N N Cd C N N Cd C N N Cd C N N Cd C N N Cd C N N Cd C N N Cd C N N Cd C N N Cd C N", "substrate_atoms": 76, "positions_from_the_learned_potential_A": [[-1.92, 6.06, 8.32], [-3.84, 5.74, 9.61], [0.0, 7.66, 10.96], [-1.92, 3.84, 12.32], [-1.92, 5.76, 13.67], [-3.84, 5.76, 15.03], [-3.84, 3.84, 16.39], [-1.92, 3.84, 17.75], [-1.92, 5.76, 19.11], [-3.84, 5.76, 20.46], [-3.84, 3.84, 21.82], [-1.92, 3.84, 23.18], [-1.92, 5.76, 24.54], [-3.83, 5.73, 25.95], [-0.0, 7.59, 27.32], [-1.94, 3.8, 28.76], [-2.77, 5.8, 29.83], [-1.93, 7.53, 8.09], [-1.92, 5.5, 6.94], [-5.76, 6.06, 8.32], [-3.84, 9.58, 9.61], [-3.84, 7.66, 10.96], [-1.92, 7.68, 12.32], [-5.76, 5.76, 13.67], [-3.84, 9.6, 15.03], [-3.84, 7.68, 16.39], [-1.92, 7.68, 17.75], [-5.76, 5.76, 19.11], [-3.84, 9.6, 20.46], [-3.84, 7.68, 21.82], [-1.92, 7.68, 23.18], [-5.76, 5.76, 24.54], [-3.84, 9.59, 25.82], [-3.83, 7.75, 27.21], [-1.97, 7.71, 28.66], [-5.19, 5.83, 29.86], [-5.77, 7.53, 8.09], [-1.92, 9.34, 6.94], [1.92, 2.22, 8.32], [-0.0, 1.9, 9.61], [-3.84, 11.5, 10.96], [-5.76, 7.68, 12.32], [-5.76, 9.6, 13.67], [0.0, 1.92, 15.03], [0.0, 0.0, 16.39], [-5.76, 7.68, 17.75], [-5.76, 9.6, 19.11], [0.0, 1.92, 20.46], [-7.68, 7.68, 21.82], [-5.76, 7.68, 23.18], [-5.76, 9.6, 24.54], [-0.01, 1.94, 25.94], [-3.86, 11.44, 27.2], [-5.78, 7.67, 28.52], [1.24, 1.87, 29.75], [1.91, 3.69, 8.09], [-5.76, 9.34, 6.94], [-1.92, 2.22, 8.32], [-0.0, 5.74, 9.61], [0.0, 3.82, 10.96], [1.92, 3.84, 12.32], [1.92, 5.76, 13.67], [0.0, 5.76, 15.03], [0.0, 3.84, 16.39], [1.92, 3.84, 17.75], [-1.92, 1.92, 19.11], [0.0, 5.76, 20.46], [0.0, 3.84, 21.82], [1.92, 3.84, 23.18], [1.92, 5.76, 24.54], [-0.0, 5.76, 25.88], [-0.04, 3.92, 27.31], [1.94, 3.83, 28.61], [-1.18, 1.82, 29.9], [-1.93, 3.69, 8.09], [1.92, 5.5, 6.94], [-0.65, 3.67, 49.06], [-0.9, 5.98, 48.76], [-1.49, 2.83, 48.83], [1.49, 5.8, 48.58], [1.61, 3.36, 46.41], [1.41, 5.73, 46.16], [-1.79, 5.09, 46.08], [-2.63, 4.25, 45.74], [1.26, 5.53, 43.83], [-2.79, 4.12, 43.4], [0.4, 4.76, 43.4], [-0.45, 3.98, 42.97], [-0.44, 1.28, 41.1], [-0.65, 3.7, 40.66], [-0.01, 6.9, 40.66], [-0.87, 6.12, 40.23], [-0.86, 3.42, 38.36], [-1.07, 5.84, 37.92], [-1.71, 2.64, 37.93], [1.27, 5.7, 37.49], [1.33, 3.09, 35.57], [1.17, 5.52, 35.27], [-2.1, 4.96, 35.28], [-2.97, 4.16, 34.93], [0.93, 5.49, 33.03], [-2.91, 3.88, 32.67], [0.12, 4.59, 32.76], [-0.67, 3.71, 32.54], [-5.77, 8.79, 49.06], [1.66, 3.42, 48.76], [-6.61, 7.95, 48.83], [-3.64, 10.92, 48.58], [-3.51, 8.48, 46.41], [-3.71, 10.85, 46.16], [0.77, 2.53, 46.08], [-0.07, 1.69, 45.74], [-3.86, 10.65, 43.83], [-0.23, 1.56, 43.4], [-4.72, 9.88, 43.4], [-5.57, 9.1, 42.97], [-5.56, 6.4, 41.1], [-5.77, 8.82, 40.66], [2.55, 4.34, 40.66], [1.69, 3.56, 40.23], [-5.98, 8.54, 38.36], [1.49, 3.28, 37.92], [-6.83, 7.76, 37.93], [-3.85, 10.83, 37.49], [-3.83, 8.23, 35.47], [-3.99, 10.63, 35.18], [0.55, 2.25, 35.14], [-0.24, 1.41, 34.7], [-4.21, 10.48, 32.78], [-0.68, 1.4, 32.43], [-5.03, 9.92, 32.09], [-5.89, 9.34, 31.42], [-3.21, 6.23, 49.06], [-3.46, 8.54, 48.76], [-4.05, 5.39, 48.83], [-1.07, 8.36, 48.58], [-0.95, 5.92, 46.41], [-1.15, 8.29, 46.16], [-4.35, 7.65, 46.08], [-5.19, 6.81, 45.74], [-1.3, 8.09, 43.83], [-5.35, 6.68, 43.4], [-2.16, 7.32, 43.4], [-3.01, 6.54, 42.97], [-3.0, 3.84, 41.1], [-3.21, 6.26, 40.66], [-2.57, 9.46, 40.66], [-3.43, 8.68, 40.23], [-3.42, 5.98, 38.36], [-3.63, 8.4, 37.92], [-4.27, 5.2, 37.93], [-1.29, 8.26, 37.49], [-1.23, 5.75, 35.62], [-1.44, 8.09, 35.22], [-4.62, 7.44, 34.96], [-5.43, 6.63, 34.48], [-1.46, 7.72, 32.85], [-5.8, 6.26, 32.29], [-1.96, 6.83, 32.21], [-2.47, 5.9, 31.58]], "relaxed_positions_A": [[-1.92, 6.06, 8.32], [-3.84, 5.74, 9.61], [0.0, 7.66, 10.96], [-1.92, 3.84, 12.32], [-1.92, 5.76, 13.67], [-3.84, 5.76, 15.03], [-3.84, 3.84, 16.39], [-1.92, 3.84, 17.75], [-1.92, 5.76, 19.11], [-3.84, 5.76, 20.46], [-3.84, 3.84, 21.82], [-1.92, 3.84, 23.18], [-1.92, 5.76, 24.54], [-3.83, 5.74, 25.95], [0.01, 7.6, 27.32], [-1.92, 3.81, 28.75], [-2.75, 5.8, 29.82], [-1.93, 7.53, 8.09], [-1.92, 5.5, 6.94], [-5.76, 6.06, 8.32], [-3.84, 9.58, 9.61], [-3.84, 7.66, 10.96], [-1.92, 7.68, 12.32], [-5.76, 5.76, 13.67], [-3.84, 9.6, 15.03], [-3.84, 7.68, 16.39], [-1.92, 7.68, 17.75], [-5.76, 5.76, 19.11], [-3.84, 9.6, 20.46], [-3.84, 7.68, 21.82], [-1.92, 7.68, 23.18], [-5.76, 5.76, 24.54], [-3.84, 9.6, 25.81], [-3.83, 7.76, 27.21], [-1.96, 7.72, 28.65], [-5.17, 5.84, 29.85], [-5.77, 7.53, 8.09], [-1.92, 9.34, 6.94], [1.92, 2.22, 8.32], [-0.0, 1.9, 9.61], [-3.84, 11.5, 10.96], [-5.76, 7.68, 12.32], [-5.76, 9.6, 13.67], [0.0, 1.92, 15.03], [0.0, 0.0, 16.39], [-5.76, 7.68, 17.75], [-5.76, 9.6, 19.11], [0.0, 1.92, 20.46], [-7.68, 7.68, 21.82], [-5.76, 7.68, 23.18], [-5.76, 9.6, 24.54], [-0.01, 1.94, 25.95], [-3.86, 11.44, 27.19], [-5.77, 7.67, 28.52], [1.24, 1.89, 29.74], [1.91, 3.69, 8.09], [-5.76, 9.34, 6.94], [-1.92, 2.22, 8.32], [-0.0, 5.74, 9.61], [0.0, 3.82, 10.96], [1.92, 3.84, 12.32], [1.92, 5.76, 13.67], [0.0, 5.76, 15.03], [0.0, 3.84, 16.39], [1.92, 3.84, 17.75], [-1.92, 1.92, 19.11], [0.0, 5.76, 20.46], [0.0, 3.84, 21.82], [1.92, 3.84, 23.18], [1.92, 5.76, 24.54], [-0.0, 5.76, 25.87], [-0.02, 3.92, 27.3], [1.95, 3.85, 28.61], [-1.17, 1.84, 29.9], [-1.93, 3.69, 8.09], [1.92, 5.5, 6.94], [-0.66, 3.69, 49.07], [-0.91, 5.99, 48.77], [-1.51, 2.84, 48.85], [1.47, 5.82, 48.59], [1.59, 3.38, 46.43], [1.4, 5.75, 46.18], [-1.8, 5.1, 46.1], [-2.64, 4.27, 45.76], [1.24, 5.55, 43.85], [-2.81, 4.13, 43.42], [0.39, 4.77, 43.42], [-0.46, 4.0, 42.99], [-0.45, 1.29, 41.11], [-0.67, 3.72, 40.68], [-0.03, 6.91, 40.68], [-0.88, 6.14, 40.25], [-0.87, 3.43, 38.37], [-1.08, 5.86, 37.94], [-1.73, 2.66, 37.94], [1.26, 5.72, 37.51], [1.3, 3.1, 35.62], [1.17, 5.55, 35.29], [-2.13, 4.97, 35.32], [-2.99, 4.18, 34.97], [0.92, 5.5, 33.08], [-2.93, 3.88, 32.67], [0.09, 4.6, 32.88], [-0.69, 3.7, 32.74], [-5.78, 8.81, 49.07], [1.65, 3.43, 48.77], [-6.63, 7.96, 48.85], [-3.65, 10.94, 48.59], [-3.53, 8.5, 46.43], [-3.72, 10.87, 46.18], [0.76, 2.54, 46.1], [-0.08, 1.71, 45.76], [-3.88, 10.67, 43.85], [-0.25, 1.57, 43.42], [-4.73, 9.89, 43.42], [-5.58, 9.12, 42.99], [-5.57, 6.41, 41.11], [-5.79, 8.84, 40.68], [2.53, 4.35, 40.68], [1.68, 3.58, 40.25], [-5.99, 8.55, 38.37], [1.48, 3.3, 37.94], [-6.85, 7.78, 37.94], [-3.86, 10.84, 37.51], [-3.83, 8.25, 35.54], [-4.04, 10.62, 35.17], [0.52, 2.24, 35.21], [-0.26, 1.39, 34.78], [-4.2, 10.45, 32.84], [-0.7, 1.4, 32.41], [-5.04, 9.92, 32.12], [-5.89, 9.38, 31.43], [-3.22, 6.25, 49.07], [-3.47, 8.55, 48.77], [-4.07, 5.4, 48.85], [-1.09, 8.38, 48.59], [-0.97, 5.94, 46.43], [-1.16, 8.31, 46.18], [-4.36, 7.66, 46.1], [-5.2, 6.83, 45.76], [-1.32, 8.11, 43.85], [-5.37, 6.69, 43.42], [-2.17, 7.33, 43.42], [-3.02, 6.56, 42.99], [-3.01, 3.85, 41.11], [-3.23, 6.28, 40.68], [-2.59, 9.47, 40.68], [-3.44, 8.7, 40.25], [-3.43, 5.99, 38.37], [-3.64, 8.42, 37.94], [-4.29, 5.22, 37.94], [-1.3, 8.28, 37.51], [-1.26, 5.77, 35.67], [-1.47, 8.1, 35.21], [-4.62, 7.45, 35.01], [-5.41, 6.65, 34.51], [-1.47, 7.71, 32.89], [-5.81, 6.27, 32.27], [-1.96, 6.81, 32.24], [-2.44, 5.88, 31.59]], "largest_force_eV_per_A": 0.045}, "run_times": ["structure search with the learned potential PET-MAD and D3 (160 atoms): 468 s on 16 vCPUs (AMD EPYC).", "r²SCAN+rVV10 potentials and edges of a bulk crystal in our DFT code, 2 runs (2 to 4 atoms): 4 to 5 s each on 16 vCPUs (AMD EPYC, Intel Xeon).", "HSE06 band edges of a bulk crystal in our DFT code, 2 runs (2 to 4 atoms): 6 s each on 16 vCPUs (AMD EPYC, Intel Xeon).", "r²SCAN+rVV10 relaxation of a slab in our DFT code, 3 runs (76 to 160 atoms): 96 to 550 s each on 16 vCPUs (AMD EPYC).", "r²SCAN+rVV10 single point of a slab in our DFT code, 3 runs (76 to 160 atoms): 21 to 131 s each on 16 vCPUs (AMD EPYC, Intel Xeon)."]}